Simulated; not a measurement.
{"formula": "La21Cr8C12Sb7", "space_group": "Fm-3m", "property": "Bader charges", "method": {"name": "r²SCAN, with Bader's analysis of the density", "program": "our DFT code", "known_error": "In our tests on over 100 crystals, our DFT code's and VASP's mean charges of an element differed by 0.01 e in the median, and by about 0.3 e at most, in perchlorates, where our DFT code's match a calculation with all the electrons."}, "notes": ["Sites are numbered by element in the order of the structure's list, and are given only where an element's atoms differ by 0.05 e or more.", "A Bader charge is not an oxidation state: in a salt it's usually smaller, and in an alloy it also counts how the atoms share the space.", "Our own script averages the atoms' charges, and gives any maximum of the density on a bond between two like atoms of a non-metal or metalloid to those atoms.", "The values leave out spin–orbit coupling.", "The remaining notes are on the crystal's structure and ground state.", "r²SCAN can give a metal moments that are too large, or that the real one lacks, and can choose the wrong order."], "caution": "Some of these results are doubtful; see the notes after them.", "values": {"mean_charges_e": null}, "structure": {"cell": {"a": 16.569}, "sites": [["La", "4a", 0, 0, 0], ["La", "32f", 0.1351, 0.1351, 0.1351], ["La", "48i", 0.5, 0.1702, 0.1702], ["Cr", "32f", 0.3041, 0.3041, 0.3041], ["C", "48g", 0.1054, 0.25, 0.25], ["Sb", "4b", 0.5, 0.5, 0.5], ["Sb", "24e", 0.2091, 0, 0]], "relaxed_in": "r²SCAN", "starting_structure": "a guess, made by putting other elements into another crystal's structure, and relaxing or resizing it with learned potentials"}, "ground_state": {"method": "r²SCAN", "program": "our DFT code", "energy_above_hull_meV_per_atom": 0, "magnetic_order": "ferrimagnetic", "kind_of_order_is_decided_in_this_method": false}, "notes_on_the_results": {"notes": ["A run for this analysis departs from the ground state's: a moment differs by 0.40 μB. So one of the two isn't converged, or they are in different states. For that reason its figures, which follow, don't count as the crystal's values.", "Bader charges, in e, as each element's mean: La +1.41, Cr +0.62, C −1.80 and Sb −1.85.", "Where an element's atoms differ, their charges by site are: La1 +1.33, La2 +1.46 and La3 +1.39.", "The atoms' regions have mean volumes, in Å³, of: La 24.8, Cr 13.2, C 15.9 and Sb 45.7.", "The remaining notes are on the crystal's structure and ground state.", "The magnetic order is undecided, since the runs disagree on how the lowest states rank.", "In its magnetic order, a distortion shifts atoms by up to 0.01 Å, which is averaged out in the structure that is given."]}, "run_times": {"this_property": ["Our DFT code, r²SCAN single point with Bader charges (48 atoms, 5×5×5 k-mesh, spin-polarised): 11 min on 16 vCPUs (Intel Xeon)."]}}